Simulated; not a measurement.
{"subject": "Diffusion of F along the coincidence interface of Ir(111) with Si-terminated 3C-SiC(111)", "series": ["Solutes and the host's own atoms diffusing along the coincidence interface of Ir(111) with Si-terminated 3C-SiC(111), in which the moving element changes", "Diffusion of F along interfaces of Ir (fcc), in which the liner or cap changes"], "method": "Plane-wave PAW r²SCAN, at a cutoff of 570 eV, with no spin–orbit coupling, zero-point energy, tunnelling or entropy. The periodic cell has 144 sites and one defect, 9.4 Å from its images. Its size is fixed, as are the atoms at its second interface, 13.2 Å away through the Ir and 10.3 Å on the other side. The perfect crystal's cell has 108 sites, and meshes that are about as dense. A learned potential proposed the defect's forms and the hops between them, some of several atoms at once, from 4.5 Å into the Ir, where heights are negative, to 1.0 Å beyond the interface. The guest wasn't tried on the sites of the SiC or inside that, where it may lie lower. An optimiser of ours then relaxed on r²SCAN's forces the forms that might be lowest, and the forms and saddles of the lowest routes, aiming at 0.03 eV/Å, on 6 k-points and with a Gaussian smearing of 0.25 eV. Those runs had no spin. It passed by those of the host's hops that the potential, corrected by the case's DFT results, put about 0.3 eV or more under their route's top. Hops in which atoms pass from site to site in a ring round the cell were left out. Each relaxed hop was traced from end to end, in steps that move no atom by more than about 1 Å, so a short one may have no points but its ends and its top. No frequencies were calculated. Each energy is a single point on 31 k-points, with a search for lower electronic states, extrapolated from a smearing of 0.15 eV. There the program solves a few k-points and interpolates to the rest, and the search's trials take a coarser mesh. The other methods are such single points on r²SCAN's deciding structures, on 31 k-points, scaled to their own volume of Ir: PBEsol (510 eV, lengths × 0.9959) and RPBE (510 eV, lengths × 1.011). Lengths, charges and moments are r²SCAN's. A route is a chain of hops that carries F on without end, at least partly along the named direction, and its migration barrier is its highest point over that defect's lowest form. A guest and its vacancy or extra atom travel together, within about half the cell's width, so routes on which they part are left out. Each activation energy counts from the lowest state in its own cell, so where the interface binds the mover it can have a higher one than the crystal and still carry more. An activation energy adds the cost of forming that defect from the lowest state of F in the same cell, with the host's atoms taken from or given to the perfect crystal.", "known_errors": "In random cases without a gap, a second search, twice as hard and on another potential, changed the easiest direction's value by 0.03 eV on average (2% of the mean value), and by over 0.1 eV in 4 of 32, and the other direction's by 0.02 eV on average (1% of the mean value), and by over 0.1 eV in 3 of 32. In tests, mostly of metals' grain boundaries, a new search in a cell of about twice the area changed the easiest direction's value by 0.15 eV on average (8% of the mean value), and by over 0.1 eV in 7 of 12, and the other direction's by 0.13 eV on average (6% of the mean value), and by over 0.1 eV in 3 of 11. One ordered boundary or interface at 0 K isn't a real one, which is more disordered and has many routes.", "lab_check": "This sort missed its lab check, of activation energies along wires' interfaces. Differences between liners or caps were off by 0.39 eV, or 128% of their measured size. Real liners and caps are often amorphous, and ours are crystals.", "clean_interface": {"method": "r²SCAN", "surface_cells_of_wire_and_partner": [4, 3], "angle_between_their_shortest_lattice_vectors_deg": 30.0, "wire_strain_percent": 0, "partner_principal_strains_percent": [1.9, 1.9], "wire_thickness_A": 13.2, "partner_thickness_A": 10.3, "wire_atoms_in_a_full_layer": 12, "wire_atoms_added_at_the_interface": 0, "wires_outer_layers": [{"atoms": 12, "spacing_from_the_partners_first_layer_A": 2.29}], "pairs_across_the_interface": {"Ir-C": {"shortest_A": 2.82}, "Ir-Si": {"shortest_A": 2.41, "within_3.02_A": {"pairs_per_nm2": 23.4, "mean_A": 2.69}}}, "work_of_separation_J_m2": 4.42, "work_of_parting_one_layer_within_the_wire_J_m2": 4.22, "found_by": "learned potentials' searches over translations and the number of the wire's atoms, with the lowest forms relaxed in r²SCAN. The orientation and termination were chosen, and the interface was kept sharp."}, "in_the_perfect_crystal": [{"defect": "F on a site", "searched": {"PET-MAD": {"starts": 5, "forms": 2}, "r²SCAN": {"forms": 1}}, "forms": [{"form": "A", "F": {"neighbours_A": {"Ir": [2.34, 2.34, 2.34]}, "next_atom_beyond_those_A": 2.79, "Voronoi_volume_A3": 14.2, "from_the_nearest_Ir_site_A": 0.56, "Bader_charge_e": -0.66}, "over_the_lowest_form_eV": {"r²SCAN": 0.0}}], "lowest_form_over_the_lowest_state_of_F_here_eV": {"r²SCAN": 0.0, "PBEsol": 0.0, "RPBE": 0.0}}, {"defect": "F in place of Ir, with one Ir vacancy", "searched": {"PET-MAD": {"starts": 24, "forms": 6, "paths": 113}, "r²SCAN": {"forms": 1, "paths": 1, "further_tops_looked_at": 3}}, "forms": [{"form": "A", "F": {"neighbours_A": {"Ir": [2.09, 2.09]}, "next_atom_beyond_those_A": 2.74, "Voronoi_volume_A3": 17.2, "from_the_nearest_Ir_site_A": 1.43, "Bader_charge_e": -0.64}, "emptiest_Ir_site_before_it_was_emptied": {"neighbours_A": {"Ir": [2.72, 2.72, 2.72, 2.72, 2.72, 2.72, 2.72, 2.72, 2.72, 2.72, 2.72, 2.72]}, "next_atom_beyond_those_A": 3.84, "Voronoi_volume_A3": 14.2}, "nearest_atom_to_that_site_now_A": 1.43, "F_to_that_A": 1.43, "over_the_lowest_form_eV": {"r²SCAN": 0.0}}], "lowest_form_over_the_lowest_state_of_F_here_eV": {"r²SCAN": 0.3, "PBEsol": 0.64, "RPBE": 0.31}, "main_hops": [{"hop": 1, "between_forms": ["A", "A"], "atoms_that_move_A": [["Ir", 2.79], ["F", 1.5]], "F_at_the_top": {"neighbours_A": {"Ir": [2.04]}, "next_atom_beyond_those_A": 2.57, "Voronoi_volume_A3": 13.5, "Bader_charge_e": -0.67}, "top_over_its_two_ends_eV": {"r²SCAN": [2.64, 2.64]}, "top_over_the_lowest_form_eV": {"r²SCAN": 2.64}}], "lowest_route_in_any_direction": {"hops_in_a_repeat": 4, "repeat_A": 2.72, "highest_hop": 1, "migration_barrier_eV": {"r²SCAN": 2.64, "PBEsol": 2.63, "RPBE": 2.5}}}, {"defect": "F as an interstitial", "searched": {"PET-MAD": {"starts": 23, "forms": 2, "paths": 10}, "r²SCAN": {"forms": 1, "paths": 2, "further_tops_looked_at": 2}}, "forms": [{"form": "A", "F": {"neighbours_A": {"Ir": [2.01, 2.01, 2.01, 2.01]}, "next_atom_beyond_those_A": 3.17, "Voronoi_volume_A3": 11.3, "Bader_charge_e": -0.66}, "over_the_lowest_form_eV": {"r²SCAN": 0.0}}], "lowest_form_over_the_lowest_state_of_F_here_eV": {"r²SCAN": 2.28, "PBEsol": 2.54, "RPBE": 2.42}, "main_hops": [{"hop": 1, "between_forms": ["A", "A"], "atoms_that_move_A": [["F", 1.92]], "F_at_the_top": {"neighbours_A": {"Ir": [1.98, 2.0, 2.21, 2.22, 2.44, 2.45]}, "next_atom_beyond_those_A": 2.9, "Voronoi_volume_A3": 10.4, "Bader_charge_e": -0.69}, "top_over_its_two_ends_eV": {"r²SCAN": [1.59, 1.59]}, "top_over_the_lowest_form_eV": {"r²SCAN": 1.59}}], "lowest_route_in_any_direction": {"hops_in_a_repeat": 2, "repeat_A": 2.72, "highest_hop": 1, "migration_barrier_eV": {"r²SCAN": 1.59, "PBEsol": 1.3, "RPBE": 1.27}}}], "at_the_interface": [{"defect": "F on a site", "searched": {"PET-MAD": {"starts": 20, "forms": 5}, "r²SCAN": {"forms": 1}}, "forms": [{"form": "A", "F": {"height_A": -0.24, "neighbours_A": {"Si": [1.63]}, "next_atom_beyond_those_A": 2.54, "Voronoi_volume_A3": 15.3, "from_the_nearest_Ir_site_A": 0.99, "Bader_charge_e": -0.9}, "over_the_lowest_form_eV": {"r²SCAN": 0.0}}], "lowest_form_over_the_lowest_state_of_F_here_eV": {"r²SCAN": 0.0, "PBEsol": 0.0, "RPBE": 0.0}}, {"defect": "F in place of Ir, with one Ir vacancy", "searched": {"PET-MAD": {"starts": 96, "forms": 69, "paths": 314}, "r²SCAN": {"forms": 9, "paths": 8, "further_tops_looked_at": 2}}, "forms": [{"form": "A", "F": {"height_A": -0.36, "neighbours_A": {"Si": [1.64]}, "next_atom_beyond_those_A": 2.46, "Voronoi_volume_A3": 18.5, "from_the_nearest_Ir_site_A": 1.22, "Bader_charge_e": -0.88}, "emptiest_Ir_site_before_it_was_emptied": {"height_A": -1.15, "neighbours_A": {"Ir": [2.67, 2.67, 2.67, 2.7, 2.7, 2.7, 2.77, 2.77, 2.77], "C": [2.82], "Si": [2.97, 2.97, 2.97]}, "next_atom_beyond_those_A": 3.84, "Voronoi_volume_A3": 14.8}, "nearest_atom_to_that_site_now_A": 1.92, "F_to_that_A": 1.92, "over_the_lowest_form_eV": {"r²SCAN": 0.0}}, {"form": "B", "F": {"height_A": -0.33, "neighbours_A": {"Si": [1.64]}, "next_atom_beyond_those_A": 2.37, "Voronoi_volume_A3": 17.8, "from_the_nearest_Ir_site_A": 1.07, "Bader_charge_e": -0.89}, "emptiest_Ir_site_before_it_was_emptied": {"height_A": -1.14, "neighbours_A": {"Si": [2.41], "Ir": [2.67, 2.69, 2.72, 2.72, 2.72, 2.72, 2.73, 2.74, 2.77]}, "next_atom_beyond_those_A": 3.35, "Voronoi_volume_A3": 14.8}, "nearest_atom_to_that_site_now_A": 2.33, "F_to_that_A": 2.33, "over_the_lowest_form_eV": {"r²SCAN": 1.08}}, {"form": "C", "F": {"height_A": -0.31, "neighbours_A": {"Si": [1.63]}, "next_atom_beyond_those_A": 2.61, "Voronoi_volume_A3": 15.9, "from_the_nearest_Ir_site_A": 0.91, "Bader_charge_e": -0.91}, "emptiest_Ir_site_before_it_was_emptied": {"height_A": -1.14, "neighbours_A": {"Si": [2.41], "Ir": [2.67, 2.69, 2.72, 2.72, 2.72, 2.72, 2.73, 2.74, 2.77]}, "next_atom_beyond_those_A": 3.35, "Voronoi_volume_A3": 14.8}, "nearest_atom_to_that_site_now_A": 2.42, "F_to_that_A": 3.02, "over_the_lowest_form_eV": {"r²SCAN": 1.6}}, {"form": "D", "F": {"height_A": -0.27, "neighbours_A": {"Si": [1.64]}, "next_atom_beyond_those_A": 2.48, "Voronoi_volume_A3": 15.6, "from_the_nearest_Ir_site_A": 0.99, "Bader_charge_e": -0.9}, "emptiest_Ir_site_before_it_was_emptied": {"height_A": -3.35, "neighbours_A": {"Ir": [2.69, 2.7, 2.7, 2.7, 2.7, 2.71, 2.71, 2.72, 2.73, 2.73, 2.73, 2.74]}, "next_atom_beyond_those_A": 3.8, "Voronoi_volume_A3": 14.2}, "nearest_atom_to_that_site_now_A": 2.59, "F_to_that_A": 3.3, "over_the_lowest_form_eV": {"r²SCAN": 1.73}}], "lowest_form_over_the_lowest_state_of_F_here_eV": {"r²SCAN": 0.07, "PBEsol": 0.28, "RPBE": 0.01}, "main_hops": [{"hop": 1, "between_forms": ["C", "B"], "atoms_that_move_A": [["F", 2.43]], "F_at_the_top": {"height_A": -0.27, "neighbours_A": {"Si": [1.97, 2.14]}, "next_atom_beyond_those_A": 2.41, "Voronoi_volume_A3": 16.1, "Bader_charge_e": -0.87}, "top_over_its_two_ends_eV": {"r²SCAN": [0.94, 1.46]}, "top_over_the_lowest_form_eV": {"r²SCAN": 2.54}}, {"hop": 2, "between_forms": ["C", "one that isn't listed"], "atoms_that_move_A": [["Ir", 2.5]], "Ir_at_the_top": {"height_A": -1.15, "neighbours_A": {"Si": [2.36], "Ir": [2.41, 2.49]}, "next_atom_beyond_those_A": 2.81, "Voronoi_volume_A3": 19.2, "Bader_charge_e": -0.44, "moment_muB": 0.5}, "top_over_the_lowest_form_eV": {"r²SCAN": 2.86}}, {"hop": 3, "between_forms": ["D", "B"], "atoms_that_move_A": [["Ir", 2.76]], "Ir_at_the_top": {"height_A": -2.21, "neighbours_A": {"F": [2.38], "Ir": [2.5, 2.54, 2.62, 2.69, 2.78, 3.03]}, "next_atom_beyond_those_A": 3.31, "Voronoi_volume_A3": 17.8, "Bader_charge_e": 0.16, "moment_muB": 0.33}, "top_over_its_two_ends_eV": {"r²SCAN": [1.28, 1.93]}, "top_over_the_lowest_form_eV": {"r²SCAN": 3.01}}], "lowest_route_along_[-101]": {"hops_in_a_repeat": 12, "repeat_A": {"[-101]": 5.44, "[1-21]": 0.0}, "highest_hop": 3, "migration_barrier_eV": {"r²SCAN": 3.01, "PBEsol": 3.01, "RPBE": 2.92}}, "lowest_route_along_[1-21]": {"hops_in_a_repeat": 12, "repeat_A": {"[-101]": 2.72, "[1-21]": 4.71}, "highest_hop": 3, "migration_barrier_eV": {"r²SCAN": 3.01, "PBEsol": 3.01, "RPBE": 2.92}}}, {"defect": "F as an interstitial", "searched": {"PET-MAD": {"starts": 80, "forms": 15, "paths": 36}, "r²SCAN": {"forms": 3, "paths": 6}}, "forms": [{"form": "A", "F": {"height_A": 0.14, "neighbours_A": {"Si": [1.61]}, "next_atom_beyond_those_A": 2.07, "Voronoi_volume_A3": 11.9, "Bader_charge_e": -0.88}, "over_the_lowest_form_eV": {"r²SCAN": 0.0}}, {"form": "B", "F": {"height_A": 0.37, "neighbours_A": {"Si": [1.64], "Ir": [1.9]}, "next_atom_beyond_those_A": 2.32, "Voronoi_volume_A3": 11.4, "Bader_charge_e": -0.86}, "over_the_lowest_form_eV": {"r²SCAN": 0.05}}, {"form": "C", "F": {"height_A": 0.32, "neighbours_A": {"Si": [1.92, 2.03], "Ir": [2.03]}, "next_atom_beyond_those_A": 2.25, "Voronoi_volume_A3": 9.6, "Bader_charge_e": -0.85}, "over_the_lowest_form_eV": {"r²SCAN": 0.55}}], "main_hops": [{"hop": 1, "between_forms": ["B", "A"], "atoms_that_move_A": [["F", 1.35]], "F_at_the_top": {"height_A": 0.26, "neighbours_A": {"Si": [1.57], "Ir": [1.91]}, "next_atom_beyond_those_A": 2.41, "Voronoi_volume_A3": 12.5, "Bader_charge_e": -0.88}, "top_over_its_two_ends_eV": {"r²SCAN": [0.18, 0.23]}, "top_over_the_lowest_form_eV": {"r²SCAN": 0.23}}, {"hop": 2, "between_forms": ["A", "B"], "atoms_that_move_A": [["F", 1.95]], "F_at_the_top": {"height_A": 0.2, "neighbours_A": {"Si": [1.77, 2.32], "Ir": [2.08, 2.22], "C": [2.29]}, "next_atom_beyond_those_A": 2.43, "Voronoi_volume_A3": 10.1, "Bader_charge_e": -0.86}, "top_over_its_two_ends_eV": {"r²SCAN": [0.62, 0.57]}, "top_over_the_lowest_form_eV": {"r²SCAN": 0.62}}, {"hop": 3, "between_forms": ["A", "C"], "atoms_that_move_A": [["F", 1.24]], "F_at_the_top": {"height_A": 0.19, "neighbours_A": {"Si": [1.77, 2.32], "Ir": [2.08, 2.21], "C": [2.29]}, "next_atom_beyond_those_A": 2.43, "Voronoi_volume_A3": 10.1, "Bader_charge_e": -0.85}, "top_over_its_two_ends_eV": {"r²SCAN": [0.62, 0.07]}, "top_over_the_lowest_form_eV": {"r²SCAN": 0.62}}, {"hop": 4, "between_forms": ["A", "C"], "atoms_that_move_A": [["F", 1.94]], "F_at_the_top": {"height_A": 0.25, "neighbours_A": {"Si": [1.72]}, "next_atom_beyond_those_A": 2.16, "Voronoi_volume_A3": 10.3, "Bader_charge_e": -0.88}, "top_over_its_two_ends_eV": {"r²SCAN": [0.34]}}], "lowest_route_along_[-101]": {"hops_in_a_repeat": 4, "repeat_A": {"[-101]": 2.72, "[1-21]": 4.71}, "highest_hop": 4}, "lowest_route_along_[1-21]": {"hops_in_a_repeat": 4, "repeat_A": {"[-101]": 2.72, "[1-21]": 4.71}, "highest_hop": 4}}], "result": {"in the perfect crystal": {"carried_in_r²SCAN_by": "F in place of Ir, with one Ir vacancy", "activation_energy_eV": {"r²SCAN": 2.94, "PBEsol": 3.27, "RPBE": 2.81}}, "along [-101]": {"carried_in_r²SCAN_by": "F as an interstitial", "activation_energy_eV": {"r²SCAN": 2.3, "PBEsol": 2.01, "RPBE": 2.22}}, "along [1-21]": {"carried_in_r²SCAN_by": "F as an interstitial", "activation_energy_eV": {"r²SCAN": 2.3, "PBEsol": 2.01, "RPBE": 2.22}}, "segregation_energy_eV_negative_if_bound": {"r²SCAN": -2.62, "PBEsol": -2.38, "RPBE": -2.48}, "easiest_top_over_the_lowest_state_in_the_perfect_crystal_eV": {"r²SCAN": -0.31, "PBEsol": -0.38, "RPBE": -0.27}, "easiest_direction_less_the_perfect_crystal_eV": {"r²SCAN": -0.63, "PBEsol": -1.27, "RPBE": -0.59}, "agreement": "The methods agree on the sign. In r²SCAN, PBEsol and RPBE the activation energy is lower along the interface. They span 0.68 eV, or 54% of the largest.", "with_the_segregation_energy_counted": {"about": "That difference plus the segregation energy is the change in the activation energy of the flux of F, while it's dilute and in equilibrium with the perfect crystal. A strongly bound one soon fills its sites, and then gains less.", "easiest_direction_less_the_perfect_crystal_eV": {"r²SCAN": -3.25, "PBEsol": -3.65, "RPBE": -3.07}, "agreement": "The methods agree on the sign. In r²SCAN, PBEsol and RPBE that flux has a lower activation energy along the interface. They span 0.58 eV, or 16% of the largest."}, "log10_rates": {"about": "The common logarithm of (kT/h) exp(−E/kT), per second, with that activation energy as E. The prefactor is assumed, and entropies and correlation are left out, so it may be off by a few powers of ten.", "at_100_C": {"easiest direction": {"r²SCAN": -18.2, "PBEsol": -14.3, "RPBE": -17.1, "spread": 3.9}, "perfect crystal": {"r²SCAN": -26.8, "PBEsol": -31.3, "RPBE": -25.1, "spread": 6.2}}, "at_400_C": {"easiest direction": {"r²SCAN": -4.1, "PBEsol": -1.9, "RPBE": -3.5, "spread": 2.2}, "perfect crystal": {"r²SCAN": -8.9, "PBEsol": -11.3, "RPBE": -7.9, "spread": 3.4}}}}, "structures": {"of": "F as an interstitial, at the interface, relaxed in r²SCAN", "cell_A": [[8.1561, 4.7089, 0.0], [-8.1561, 4.7089, 0.0], [0.0, 0.0, 23.4848]], "interface_at_z_A": 11.74, "symbols": "Ir Ir Ir Ir Si Si Si C C C Ir Ir Ir Ir Si Si Si C C C Ir Ir Ir Ir Si Si Si C C C Ir Ir Ir Ir Ir Ir Ir Ir Ir Ir Ir Ir Ir Ir Ir Ir Ir Ir Ir Ir Si Si Si C C C Si Si Si C C C Si Si Si C C C Ir Ir Ir Ir Ir Ir Ir Ir Ir Ir Ir Ir Ir Ir Ir Ir Ir Ir Ir Ir Si Si Si C C C Si Si Si C C C Si Si Si C C C Ir Ir Ir Ir Ir Ir Ir Ir Ir Ir Ir Ir Ir Ir Ir Ir Ir Ir Ir Ir Si Si Si C C C Si Si Si C C C Si Si Si C C C F", "lowest_form_A": [[0.9, 3.14, 23.01], [2.29, 0.78, 23.01], [4.99, 0.76, 23.01], [-1.8, 3.13, 23.06], [2.73, 1.57, 20.45], [-2.7, 4.69, 20.45], [-0.01, 3.13, 20.45], [-1.8, 3.13, 20.97], [0.91, 1.56, 21.09], [0.91, 4.7, 21.06], [-1.82, 7.85, 23.01], [-0.43, 5.49, 23.01], [2.27, 5.46, 23.01], [-4.52, 7.84, 23.06], [0.01, 6.28, 20.45], [-5.42, 9.4, 20.45], [-2.72, 7.84, 20.45], [-4.52, 7.84, 20.97], [-1.8, 6.27, 21.09], [-1.8, 9.41, 21.06], [3.62, 7.85, 23.01], [5.01, 5.49, 23.01], [7.7, 5.46, 23.01], [0.91, 7.84, 23.06], [5.45, 6.28, 20.45], [0.02, 9.4, 20.45], [2.71, 7.84, 20.45], [0.91, 7.84, 20.97], [3.63, 6.27, 21.09], [3.63, 9.41, 21.06], [2.28, 2.34, 1.73], [0.92, 4.7, 1.67], [-1.8, 4.72, 1.73], [-0.42, 2.35, 1.73], [3.65, 1.57, 3.91], [2.29, 3.92, 3.91], [-0.43, 3.93, 3.91], [0.93, 1.57, 3.94], [5.02, 0.8, 6.12], [-1.78, 3.15, 6.15], [0.94, 3.15, 6.12], [2.3, 0.78, 6.12], [-1.76, 4.71, 8.35], [-0.43, 2.36, 8.32], [2.29, 2.37, 8.29], [0.95, 4.72, 8.34], [-0.39, 3.9, 10.61], [0.86, 1.64, 10.39], [3.78, 1.65, 10.32], [2.34, 3.98, 10.56], [2.66, 1.53, 13.45], [2.65, 4.61, 12.87], [-0.07, 3.18, 12.93], [-1.85, 3.11, 13.62], [0.8, 1.55, 13.64], [0.89, 4.69, 13.61], [0.89, 4.69, 15.47], [-1.84, 3.11, 15.47], [0.82, 1.55, 15.52], [-0.96, 1.55, 16.12], [-0.93, 4.69, 16.06], [1.79, 3.12, 16.09], [1.8, 3.12, 17.97], [-0.93, 1.55, 17.98], [-0.92, 4.7, 17.95], [-2.73, 4.7, 18.56], [-0.0, 3.12, 18.57], [2.71, 1.54, 18.57], [-0.44, 7.05, 1.73], [-1.8, 9.41, 1.67], [-4.52, 9.42, 1.73], [-3.14, 7.06, 1.73], [0.93, 6.27, 3.92], [-0.42, 8.64, 3.9], [-3.14, 8.64, 3.92], [-1.78, 6.28, 3.94], [2.3, 5.5, 6.13], [-4.48, 7.86, 6.14], [-1.75, 7.86, 6.11], [-0.42, 5.49, 6.13], [-4.48, 9.43, 8.35], [-3.09, 7.08, 8.31], [-0.41, 7.08, 8.34], [-1.77, 9.42, 8.35], [-3.09, 8.61, 10.62], [-1.75, 6.3, 10.51], [0.89, 6.29, 10.6], [-0.35, 8.72, 10.62], [0.06, 6.25, 12.88], [-0.07, 9.34, 12.94], [-2.78, 7.88, 12.9], [-4.56, 7.82, 13.64], [-1.83, 6.25, 13.44], [-1.85, 9.39, 13.62], [-1.84, 9.39, 15.48], [-4.54, 7.84, 15.51], [-1.83, 6.26, 15.4], [-3.63, 6.26, 16.08], [-3.65, 9.41, 16.08], [-0.92, 7.82, 16.06], [-0.92, 7.82, 17.95], [-3.62, 6.26, 17.96], [-3.64, 9.4, 17.96], [-5.45, 9.41, 18.57], [-2.71, 7.83, 18.56], [-0.01, 6.25, 18.56], [5.0, 7.05, 1.73], [3.64, 9.41, 1.67], [0.92, 9.43, 1.73], [2.29, 7.05, 1.73], [6.37, 6.28, 3.91], [5.0, 8.64, 3.91], [2.29, 8.63, 3.91], [3.65, 6.27, 3.94], [7.73, 5.5, 6.13], [0.94, 7.85, 6.15], [3.67, 7.85, 6.12], [5.02, 5.49, 6.13], [0.96, 9.42, 8.33], [2.31, 7.05, 8.34], [5.03, 7.08, 8.35], [3.66, 9.4, 8.3], [2.34, 8.5, 10.52], [3.7, 6.28, 10.53], [6.34, 6.29, 10.6], [5.04, 8.71, 10.61], [5.49, 6.25, 12.88], [5.37, 9.33, 12.91], [2.66, 7.87, 12.89], [0.89, 7.82, 13.61], [3.61, 6.24, 13.43], [3.61, 9.36, 13.7], [3.62, 9.36, 15.54], [0.89, 7.82, 15.47], [3.61, 6.25, 15.4], [1.81, 6.26, 16.06], [1.78, 9.4, 16.1], [4.52, 7.8, 16.1], [4.52, 7.81, 17.97], [1.81, 6.26, 17.95], [1.8, 9.4, 17.97], [-0.02, 9.41, 18.57], [2.72, 7.83, 18.57], [5.42, 6.25, 18.58], [2.48, 1.23, 11.88]], "top_of_the_easiest_route_A": [[0.9, 3.14, 23.01], [2.29, 0.78, 23.01], [4.99, 0.76, 23.01], [-1.8, 3.13, 23.06], [2.73, 1.57, 20.45], [-2.7, 4.69, 20.45], [-0.01, 3.13, 20.45], [-1.8, 3.13, 20.97], [0.91, 1.56, 21.09], [0.91, 4.7, 21.06], [-1.82, 7.85, 23.01], [-0.43, 5.49, 23.01], [2.27, 5.46, 23.01], [-4.52, 7.84, 23.06], [0.01, 6.28, 20.45], [-5.42, 9.4, 20.45], [-2.72, 7.84, 20.45], [-4.52, 7.84, 20.97], [-1.8, 6.27, 21.09], [-1.8, 9.41, 21.06], [3.62, 7.85, 23.01], [5.01, 5.49, 23.01], [7.7, 5.46, 23.01], [0.91, 7.84, 23.06], [5.45, 6.28, 20.45], [0.02, 9.4, 20.45], [2.71, 7.84, 20.45], [0.91, 7.84, 20.97], [3.63, 6.27, 21.09], [3.63, 9.41, 21.06], [2.28, 2.33, 1.73], [0.92, 4.7, 1.67], [-1.8, 4.71, 1.73], [-0.42, 2.34, 1.73], [3.65, 1.55, 3.92], [2.29, 3.91, 3.92], [-0.43, 3.91, 3.91], [0.93, 1.55, 3.95], [5.01, 0.77, 6.13], [-1.78, 3.13, 6.15], [0.95, 3.13, 6.13], [2.3, 0.76, 6.13], [-1.76, 4.7, 8.35], [-0.43, 2.34, 8.32], [2.32, 2.35, 8.34], [0.94, 4.7, 8.35], [-0.37, 3.82, 10.6], [0.9, 1.46, 10.39], [3.73, 1.49, 10.43], [2.4, 4.06, 10.52], [2.67, 1.59, 13.22], [2.7, 4.72, 12.93], [-0.1, 3.17, 12.95], [-1.86, 3.14, 13.62], [0.79, 1.5, 13.64], [0.9, 4.69, 13.59], [0.9, 4.7, 15.46], [-1.84, 3.14, 15.48], [0.84, 1.54, 15.5], [-0.95, 1.57, 16.11], [-0.92, 4.71, 16.06], [1.79, 3.12, 16.08], [1.8, 3.13, 17.96], [-0.92, 1.56, 17.97], [-0.91, 4.71, 17.95], [-2.73, 4.71, 18.56], [0.0, 3.13, 18.56], [2.71, 1.55, 18.56], [-0.44, 7.04, 1.73], [-1.8, 9.4, 1.67], [-4.52, 9.41, 1.73], [-3.14, 7.05, 1.73], [0.93, 6.25, 3.91], [-0.43, 8.62, 3.91], [-3.14, 8.62, 3.92], [-1.79, 6.27, 3.94], [2.29, 5.49, 6.13], [-4.49, 7.84, 6.15], [-1.77, 7.83, 6.14], [-0.42, 5.47, 6.14], [-4.49, 9.43, 8.35], [-3.11, 7.05, 8.32], [-0.41, 7.05, 8.36], [-1.77, 9.4, 8.36], [-3.11, 8.55, 10.61], [-1.75, 6.27, 10.54], [0.89, 6.26, 10.6], [-0.38, 8.64, 10.61], [0.06, 6.26, 12.88], [-0.07, 9.34, 12.94], [-2.77, 7.9, 12.9], [-4.53, 7.87, 13.65], [-1.83, 6.27, 13.43], [-1.85, 9.41, 13.62], [-1.84, 9.41, 15.48], [-4.54, 7.86, 15.5], [-1.82, 6.27, 15.4], [-3.63, 6.28, 16.07], [-3.65, 9.43, 16.08], [-0.92, 7.84, 16.06], [-0.91, 7.84, 17.95], [-3.62, 6.27, 17.95], [-3.64, 9.42, 17.96], [-5.45, 9.42, 18.57], [-2.71, 7.84, 18.56], [-0.01, 6.26, 18.56], [4.99, 7.04, 1.73], [3.64, 9.4, 1.67], [0.92, 9.42, 1.73], [2.29, 7.05, 1.73], [6.37, 6.26, 3.91], [5.0, 8.62, 3.91], [2.29, 8.62, 3.92], [3.65, 6.26, 3.94], [7.73, 5.48, 6.13], [0.94, 7.82, 6.15], [3.67, 7.83, 6.13], [5.02, 5.47, 6.13], [0.94, 9.39, 8.32], [2.31, 7.05, 8.35], [5.03, 7.05, 8.35], [3.67, 9.38, 8.32], [2.34, 8.6, 10.6], [3.71, 6.29, 10.53], [6.35, 6.27, 10.61], [5.06, 8.65, 10.61], [5.5, 6.28, 12.89], [5.38, 9.36, 12.89], [2.65, 7.92, 12.88], [0.89, 7.83, 13.61], [3.62, 6.31, 13.45], [3.59, 9.43, 13.61], [3.6, 9.41, 15.49], [0.89, 7.84, 15.46], [3.61, 6.28, 15.42], [1.81, 6.27, 16.06], [1.79, 9.4, 16.09], [4.51, 7.84, 16.07], [4.52, 7.84, 17.96], [1.81, 6.27, 17.95], [1.8, 9.41, 17.96], [-0.01, 9.42, 18.56], [2.72, 7.84, 18.57], [5.42, 6.27, 18.57], [1.95, 2.55, 11.99]]}, "run_times": ["search for forms and paths on the learned potential PET-MAD, 23 runs (107 to 145 atoms): 2 to 1,117 s each on 8 vCPUs (AMD EPYC, Intel Xeon).", "search for forms and paths on the learned potential PET-MAD, 2 runs (143 to 145 atoms): 1,568 to 3,106 s each on 16 vCPUs (AMD EPYC).", "force constants on the learned potential PET-MAD, from which DFT's optimiser starts, 12 runs (143 to 145 atoms): 40 to 172 s each on 8 vCPUs (AMD EPYC, Intel Xeon).", "r²SCAN relaxations of forms, paths and saddles in the DFT code, 15 runs (143 to 145 atoms): 15 to 177 s each on one H100.", "r²SCAN single point, with a search for lower electronic states, in the DFT code, 19 runs (107 to 145 atoms): 45 to 68 s each on one H100.", "PBEsol stresses of the perfect crystal, for its lattice, in the DFT code (1 atoms): 5 s on 16 vCPUs (AMD EPYC).", "PBEsol single point, with a search for lower electronic states, in the DFT code, 11 runs (107 to 145 atoms): 24 to 28 s each on one H100.", "RPBE stresses of the perfect crystal, for its lattice, in the DFT code (1 atoms): 5 s on 16 vCPUs (AMD EPYC).", "RPBE single point, with a search for lower electronic states, in the DFT code, 11 runs (107 to 145 atoms): 26 to 43 s each on one H100.", "r²SCAN single point, with a search for lower electronic states, in the DFT code, 2 runs (108 to 144 atoms): 42 to 49 s each on one H200.", "r²SCAN relaxations of forms, paths and saddles in the DFT code, 9 runs (107 to 109 atoms): 158 to 3,020 s each on 8 vCPUs (AMD EPYC 9755, Intel Xeon).", "r²SCAN single point, with a search for lower electronic states, in the DFT code (108 atoms): 1,274 s on 16 vCPUs (Intel Xeon).", "PBEsol single point, with a search for lower electronic states, in the DFT code (108 atoms): 143 s on 16 vCPUs (Intel Xeon).", "RPBE single point, with a search for lower electronic states, in the DFT code (108 atoms): 128 s on 16 vCPUs (AMD EPYC).", "PBEsol single point, with a search for lower electronic states, in the DFT code (108 atoms): 22 s on one H200.", "RPBE single point, with a search for lower electronic states, in the DFT code (108 atoms): 22 s on one H200."]}